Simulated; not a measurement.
{"formula": "LiCa3Sb2H", "space_group": "Pnma", "property": "Bader charges", "method": {"name": "r²SCAN, with Bader's analysis of the density", "program": "our DFT code", "known_error": "In our tests on over 100 crystals, our DFT code's and VASP's mean charges of an element differed by 0.01 e in the median, and by about 0.3 e at most, in perchlorates, where our DFT code's match a calculation with all the electrons."}, "notes": ["Sites are numbered by element in the order of the structure's list, and are given only where an element's atoms differ by 0.05 e or more.", "A Bader charge is not an oxidation state: in a salt it's usually smaller, and in an alloy it also counts how the atoms share the space.", "Our own script averages the atoms' charges, and gives any maximum of the density on a bond between two like atoms of a non-metal or metalloid to those atoms.", "The values leave out spin–orbit coupling.", "The remaining notes are on the crystal's structure and ground state.", "The gap in r²SCAN is typically 20 to 30% too narrow, by our tests."], "structure": {"cell": {"a": 12.07, "b": 4.535, "c": 12.326}, "sites": [["Li", "4c", 0.1322, 0.25, 0.1384], ["Ca", "4c", 0.0597, 0.25, 0.3758], ["Ca", "4c", 0.2186, 0.25, 0.7112], ["Ca", "4c", 0.361, 0.25, 0.4369], ["Sb", "4c", 0.3162, 0.25, 0.0126], ["Sb", "4c", 0.4848, 0.25, 0.6767], ["H", "4c", 0.2327, 0.25, 0.2805]], "relaxed_in": "r²SCAN", "starting_structure": "a guess, made by putting other elements into another crystal's structure, and relaxing or resizing it with learned potentials"}, "values": {"mean_charges_e": {"Li": 0.84, "Ca": 1.42, "Sb": -2.14, "H": -0.82}, "charges_of_unlike_sites_e": {"Sb1": -2.11, "Sb2": -2.18}, "mean_basin_volumes_Å3": {"Li": 3.6, "Ca": 15.3, "Sb": 53.1, "H": 13.0}}, "ground_state": {"method": "r²SCAN", "program": "our DFT code", "energy_above_hull_meV_per_atom": 4, "magnetic_order": "none"}, "run_times": {"this_property": ["Our DFT code, r²SCAN single point with Bader charges (28 atoms, 72 k-points): 21 s on 16 vCPUs (Intel Xeon)."]}}